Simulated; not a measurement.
{"formula": "Bi3P", "space_group": "R3m", "property": "orbital make-up of the electronic states", "method": {"name": "r²SCAN+rVV10, with Löwdin's projections of the states", "program": "our DFT code", "known_error": "In our tests on 61 crystals, our DFT code and VASP agreed within 0.05 eV on a centre and 1 point on a share nine times in ten, but another choice of orbitals often changes a share by 10 to 60% of itself, and typically moves a centre by 0.1 eV, or by 0.3 for an early metal's d and 0.7 for a metal's p."}, "notes": ["Our DFT code projects the states on free atoms' orbitals, made orthogonal by Löwdin's method, and our own script averages over energy, so counts and shares are approximate.", "A shell's centre is the mean energy of the middle 80% of its filled states, over all its element's atoms, and its marks are the means around their 10% and 90% points. Its count includes its share of the bonds, so a formally empty shell has one too.", "Energies are from the Fermi level, and states are counted down to −17 eV. A shell may have gaps between its marks, so its centre is a mean and needn't be a level. Weight in a distant band can pull a mark far out, and the centre too.", "Densities of states are of both spins, and are converged to about 5%, except beside narrow peaks and in dips. Those at the Fermi level are averaged over about 0.1 eV, so beside a steep edge they take in its tail.", "The rest of the states lies in shells that aren't named, such as most elements' outer s, or in no orbital, as between the atoms.", "These states are calculated without spin–orbit coupling, which would split Bi 6p."], "values": {"filled_shells": {"Bi 6s": {"electrons_per_atom": 1.9, "centre_eV": -10.92, "lower_mark_eV": -13.0, "upper_mark_eV": -6.0}, "Bi 6p": {"electrons_per_atom": 3.0, "centre_eV": -2.95, "lower_mark_eV": -8.2, "upper_mark_eV": -0.9}, "P 3p": {"electrons_per_atom": 3.6, "centre_eV": -3.05, "lower_mark_eV": -7.0, "upper_mark_eV": -1.0}}, "states_at_the_fermi_level_per_eV_per_atom": 0.094, "mean_states_per_eV_per_atom_in_ranges_from_the_fermi_level": {"−1.5 to 0 eV": 0.47, "−0.3 to 0 eV": 0.17, "0 to 0.3 eV": 0.057, "0 to 1.5 eV": 0.45}, "shares_at_the_fermi_level_percent": {"Bi 6p": 61, "P 3p": 25, "Bi 6s": 8, "the rest": 6}, "states_at_the_fermi_level_per_eV_per_atom_of_its_element": {"Bi 6s": 0.01, "Bi 6p": 0.076, "P 3p": 0.094}}, "structure": {"cell": {"a": 4.281, "c": 22.954}, "sites": [["Bi", "3a", 0, 0, 0], ["Bi", "3a", 0, 0, 0.2225], ["Bi", "3a", 0, 0, 0.4802], ["P", "3a", 0, 0, 0.7225]], "relaxed_in": "r²SCAN+rVV10", "starting_structure": "a guess, made by putting other elements into another crystal's structure, and relaxing or resizing it with learned potentials"}, "ground_state": {"method": "r²SCAN+rVV10", "program": "our DFT code", "energy_above_hull_meV_per_atom": 99, "magnetic_order": "none"}, "notes_on_the_results": {"notes": ["Within 1.5 eV of the Fermi level the density of states, per eV and atom and averaged over about 0.1 eV, is highest (0.78) at +0.85 eV. Within 1.5 eV of the Fermi level it is lowest (0.051) at +0.10 eV."]}, "run_times": {"this_property": ["Our DFT code, r²SCAN+rVV10 single point with density of states (4 atoms, 10×10×10 k-mesh, 18×18×18 k-mesh for the density of states): 52 s on 16 vCPUs (Intel Xeon)."]}}